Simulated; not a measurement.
{"formula": "Fe4Co8Al3Si", "space_group": "R-3m", "property": "magnetic ground state among collinear orders", "method": {"name": "r²SCAN", "program": "dft", "known_error": "On metals of V to Ni other than oxides and halides in our tests, it told rightly whether a magnet has a net moment or is an antiferromagnet in 82 of 96, made strong magnets' net moments 14% too large on average, and gave moments to 13 of 22 that have no magnetic order. Its competing phases and elements may have used any of our builds. Put on one zero, their energies agreed within 0.13 meV per atom in nine of ten, but about one magnetic run in fifty ended in another state."}, "notes": ["The moments are spins alone, and a site's is that within a sphere whose radius is about 0.4 of its atom's shortest bond.", "A label such as Fe1 counts that element's sites, in the structure's order.", "The polarisation is averaged over about 0.1 eV.", "r²SCAN can give a metal moments that are too large, or that the real one lacks, and can choose the wrong order."], "caution": "Some of these results are doubtful; see the notes after them.", "values": {"magnetic_order": "ferromagnetic", "kind_of_order_is_decided_in_this_method": true, "net_moment_μB_per_formula_unit": 21.0, "magnetisation_T": 1.36, "site_moments_μB": {"Fe1": 2.98, "Fe2": 2.96, "Co1": 1.39, "Co2": 1.32, "Co3": 1.36, "Co4": 1.38, "Al1": -0.08, "Al2": -0.08, "Si": -0.04}, "spin_polarisation_at_fermi_level_percent": 100, "whole_band_gap_of_the_insulating_spin_eV": 0.68, "list_of_orders": [{"order": "parallel spins", "energy_meV_per_magnetic_atom": 0}, {"order": "spins opposed in all of the Co2–Fe1 pairs at 2.40 Å, none of the Co4–Fe1 pairs at 2.42 Å, none of the Co1–Fe1 pairs at 2.42 Å and none of the Co3–Fe2 pairs at 2.45 Å", "energy_meV_per_magnetic_atom": 49}, {"order": "spins opposed in none of the Co2–Fe1 pairs at 2.40 Å, none of the Co4–Fe1 pairs at 2.42 Å, none of the Co1–Fe1 pairs at 2.42 Å and 1/4 of the Co3–Fe2 pairs at 2.45 Å", "energy_meV_per_magnetic_atom": 54}]}, "structure": {"cell": {"a": 3.99, "c": 39.101}, "sites": [["Fe", "6c", 0, 0, 0.1248], ["Fe", "6c", 0, 0, 0.3752], ["Co", "6c", 0, 0, 0.0629], ["Co", "6c", 0, 0, 0.1863], ["Co", "6c", 0, 0, 0.3124], ["Co", "6c", 0, 0, 0.4393], ["Al", "3a", 0, 0, 0], ["Al", "6c", 0, 0, 0.2497], ["Si", "3b", 0, 0, 0.5]], "relaxed_in": "r²SCAN", "starting_structure": "a guess, made by putting other elements into another crystal's structure, and relaxing or resizing it with learned potentials"}, "ground_state": {"method": "r²SCAN", "program": "dft", "energy_above_hull_meV_per_atom": 0}, "notes_on_the_results": {"notes": ["By their coarse meshes of k-points, the list's energies can be several meV off.", "This is the lowest state found from 48 collinear starts. The list's distances and energies, per Fe or Co atom, are from rougher runs with fewer k-points, on the structure relaxed from parallel spins. With the two compared states relaxed and with the full k-points, the best other state of short period (spins opposed in none of the Co2–Fe1 pairs at 2.40 Å, none of Co4–Fe1 at 2.42 Å, all of Co1–Fe1 at 2.42 Å and none of Co3–Fe2 at 2.45 Å) lies 109 meV per Fe or Co atom higher. An order that turns over less often, as with two layers up and two down, or unevenly, as with one spin in four, lies closer to parallel spins, at +47 meV per Fe or Co atom with the full k-points, but isn't counted as the best other state. At least one more order whose period is longer than the shortest in its direction lies closer too, and isn't counted either. The list leaves out further states, from +107 up.", "It is a half-metal, with its gap in the minority spin."]}}